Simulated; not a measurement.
{"formula": "K5Hf2F13", "space_group": "C2/m", "property": "phonon spectrum", "method": {"name": "harmonic phonons by finite displacements in r²SCAN", "program": "The DFT code for the forces and phonopy 4.13 for the interpolation, with our own scripts for the force constants and sums", "known_error": "In our tests of r²SCAN on insulators without moments, the highest optical frequency at Γ, without any longitudinal shift, was typically 1.3% from the measured one (91 crystals) and the entropy at 298 K 1.2% (62), with nine in ten within about 6 and 4%, but one soft polar mode was 30% too low."}, "notes": ["The force constants are from frozen waves at 6 distinct wavevectors, on a superlattice that is at least 12 Å across.", "The LO–TO splitting is from Born charges and ε∞ found by perturbation theory with r²SCAN.", "The optical frequencies at Γ are without the shift of the longitudinal modes.", "The sums over the modes are given whether or not the crystal survives to each temperature, and leave out anharmonicity and thermal expansion.", "An instability between the calculated wavevectors could be missed, as could a weak one to a uniform strain.", "The Debye temperature is that of a Debye spectrum with the same mean frequency, and can lie far from the usual one, which rests on the sound waves.", "The dispersion's lines are in the reciprocal axes of the conventional cell, and run from Γ up to the wave that doubles the primitive cell. A point with * is interpolated, which is least sure for the lowest branches, and can make a real mode imaginary. At ζ = 0 the longitudinal modes have their shift for that direction.", "Wavevectors q are in the reciprocal axes of the conventional cell.", "The values leave out spin–orbit coupling.", "The remaining notes are on the crystal's structure and ground state.", "The gap of a halide in r²SCAN is typically 25 to 35% too narrow, by our tests."], "values": {"has_imaginary_modes": false, "highest_frequency_cm-1": 558, "optical_frequencies_at_gamma_cm-1": [57, 62, 80, 90, 90, 107, 109, 109, 110, 112, 119, 119, 123, 123, 136, 138, 144, 149, 153, 154, 157, 162, 162, 169, 176, 184, 188, 189, 224, 242, 247, 254, 254, 256, 260, 262, 265, 271, 278, 295, 319, 325, 350, 351, 365, 378, 385, 431, 433, 435, 438, 440, 440, 452, 468, 547, 556], "highest_longitudinal_frequency_at_gamma_cm-1": 557, "frequencies_at_zone_boundary_cm-1": {"q = (0, 0, 1/2)": [34, 34, 40, 56, 58, 61, 87, 93, 98, 106, 107, 111, 116, 120, 120, 121, 132, 134, 135, 140, 145, 151, 152, 154, 163, 172, 178, 181, 186, 191, 192, 238, 249, 251, 252, 256, 259, 260, 268, 270, 279, 297, 298, 306, 334, 344, 358, 364, 378, 395, 434, 435, 436, 439, 442, 447, 481, 482, 546, 558], "q = (1, 0, 1/2)": [38, 42, 60, 61, 62, 76, 78, 86, 89, 101, 104, 106, 114, 118, 119, 120, 128, 134, 134, 141, 142, 151, 156, 159, 163, 168, 168, 186, 190, 191, 192, 225, 239, 250, 256, 260, 260, 262, 271, 272, 276, 280, 292, 321, 332, 351, 351, 373, 376, 388, 431, 434, 435, 437, 439, 443, 479, 508, 548, 558], "q = (1/2, 1/2, 0)": [42, 52, 62, 66, 70, 74, 80, 86, 91, 96, 100, 107, 112, 115, 126, 129, 134, 138, 143, 147, 153, 153, 157, 163, 164, 173, 174, 182, 184, 187, 203, 205, 239, 244, 255, 256, 261, 266, 280, 282, 283, 295, 305, 309, 322, 338, 352, 384, 385, 386, 432, 434, 436, 436, 444, 448, 461, 495, 548, 555], "q = (1/2, 1/2, 1/2)": [42, 48, 61, 63, 67, 74, 74, 83, 83, 98, 105, 110, 121, 122, 122, 129, 132, 136, 140, 149, 151, 155, 158, 161, 166, 172, 172, 176, 183, 188, 208, 216, 236, 246, 253, 254, 259, 269, 277, 283, 285, 296, 302, 309, 325, 340, 347, 377, 385, 397, 430, 431, 436, 440, 441, 460, 471, 475, 547, 557], "q = (1, 0, 0)": [43, 43, 58, 66, 72, 79, 82, 89, 92, 96, 97, 100, 101, 116, 119, 120, 121, 134, 142, 145, 147, 153, 155, 163, 163, 172, 173, 179, 184, 188, 191, 215, 239, 250, 252, 258, 264, 265, 269, 271, 280, 283, 289, 329, 330, 341, 360, 372, 377, 388, 431, 434, 434, 440, 446, 451, 457, 515, 550, 557]}, "dispersion_cm-1": {"(ζ, 0, 0)": {"ζ = 0": [0, 0, 0, 57, 62, 80, 90, 91, 107, 109, 110, 110, 114, 119, 119, 123, 123, 136, 138, 144, 149, 153, 155, 157, 162, 167, 176, 184, 184, 188, 189, 230, 244, 247, 254, 254, 256, 260, 264, 271, 278, 295, 297, 319, 329, 350, 351, 365, 378, 388, 431, 434, 435, 438, 440, 440, 468, 516, 547, 557], "ζ = 1/2*": [27, 29, 48, 58, 66, 82, 89, 90, 95, 99, 101, 103, 107, 119, 120, 123, 130, 133, 141, 148, 148, 150, 152, 162, 166, 167, 176, 181, 183, 185, 193, 222, 241, 250, 253, 257, 259, 262, 268, 270, 279, 289, 293, 323, 331, 344, 357, 368, 378, 388, 431, 433, 434, 437, 444, 449, 461, 516, 548, 557], "ζ = 1": [43, 43, 58, 66, 72, 79, 82, 89, 92, 96, 97, 100, 101, 116, 119, 120, 121, 134, 142, 145, 147, 153, 155, 163, 163, 172, 173, 179, 184, 188, 191, 215, 239, 250, 252, 258, 264, 265, 269, 271, 280, 283, 289, 329, 330, 341, 360, 372, 377, 388, 431, 434, 434, 440, 446, 451, 457, 515, 550, 557]}, "(0, ζ, 0)": {"ζ = 0": [0, 0, 0, 60, 62, 80, 90, 96, 107, 109, 109, 112, 112, 119, 119, 123, 123, 136, 138, 145, 149, 153, 155, 157, 162, 163, 169, 176, 184, 189, 203, 224, 242, 247, 254, 254, 257, 262, 265, 271, 272, 295, 300, 319, 325, 350, 351, 368, 378, 385, 433, 435, 435, 440, 440, 452, 468, 514, 547, 556], "ζ = 1/2*": [40, 57, 62, 65, 67, 74, 79, 90, 92, 93, 103, 103, 112, 116, 123, 133, 133, 136, 140, 145, 148, 158, 158, 161, 169, 175, 177, 182, 182, 185, 202, 207, 239, 244, 253, 255, 261, 271, 276, 279, 285, 298, 303, 310, 322, 338, 352, 382, 386, 387, 430, 432, 434, 440, 442, 448, 467, 492, 548, 555], "ζ = 1": [43, 43, 58, 66, 72, 79, 82, 89, 92, 96, 97, 100, 101, 116, 119, 120, 121, 134, 142, 145, 147, 153, 155, 163, 163, 172, 173, 179, 184, 188, 191, 215, 239, 250, 252, 258, 264, 265, 269, 271, 280, 283, 289, 329, 330, 341, 360, 372, 377, 388, 431, 434, 434, 440, 446, 451, 457, 515, 550, 557]}, "(0, 0, ζ)": {"ζ = 0": [0, 0, 0, 57, 62, 80, 90, 90, 107, 109, 110, 112, 115, 119, 119, 123, 123, 137, 138, 144, 149, 153, 156, 157, 162, 162, 176, 177, 184, 188, 189, 241, 247, 254, 254, 256, 256, 260, 262, 271, 278, 295, 296, 319, 328, 350, 351, 365, 378, 395, 431, 435, 438, 440, 440, 452, 468, 493, 547, 557], "ζ = 1/4*": [19, 21, 37, 54, 56, 69, 92, 95, 101, 106, 108, 113, 117, 117, 120, 122, 130, 134, 139, 142, 143, 152, 153, 157, 163, 167, 177, 179, 187, 188, 190, 240, 248, 252, 253, 257, 258, 260, 265, 271, 278, 295, 297, 312, 332, 346, 355, 365, 378, 395, 432, 435, 437, 439, 441, 449, 472, 490, 547, 558], "ζ = 1/2": [34, 34, 40, 56, 58, 61, 87, 93, 98, 106, 107, 111, 116, 120, 120, 121, 132, 134, 135, 140, 145, 151, 152, 154, 163, 172, 178, 181, 186, 191, 192, 238, 249, 251, 252, 256, 259, 260, 268, 270, 279, 297, 298, 306, 334, 344, 358, 364, 378, 395, 434, 435, 436, 439, 442, 447, 481, 482, 546, 558]}}, "density_of_states": {"bin_width_cm-1": 40, "percent_of_modes": [1, 9, 13, 15, 12, 4, 12, 6, 5, 5, 7, 5, 2, 3]}, "mean_frequency_cm-1": 236, "mean_frequency_by_element_cm-1": {"K": 142, "Hf": 167, "F": 283}, "debye_temperature_of_the_mean_frequency_K": 453, "widest_gap_cm-1": 30, "branch_groups": [{"branches": 50, "range_cm-1": [0, 398], "kinetic_energy_percent": {"F": 60, "K": 30, "Hf": 10}}, {"branches": 8, "range_cm-1": [428, 517], "kinetic_energy_percent": {"F": 90}}, {"branches": 2, "range_cm-1": [546, 558], "kinetic_energy_percent": {"F": 99}}], "zero_point_energy_meV_per_atom": 43.9, "vibrational_free_energy_meV_per_atom": {"50 K": 43, "100 K": 40, "200 K": 25, "298 K": 0, "600 K": -116, "1000 K": -329}, "vibrational_entropy_J_per_K_mol_atoms": {"50 K": 3.0, "100 K": 9.1, "200 K": 20.1, "298 K": 28.3, "600 K": 44.5, "1000 K": 57.0}, "isochoric_heat_capacity_J_per_K_mol_atoms": {"50 K": 5.6, "100 K": 12.3, "200 K": 19.2, "298 K": 21.9, "600 K": 24.1, "1000 K": 24.6}, "isochoric_specific_heat_at_298_K_J_per_g_K": 0.547, "mean_on_site_force_constant_N_per_m": {"K": 52, "Hf": 491, "F": 111}, "rms_displacement_along_one_axis_at_298_K_Å": {"K": 0.13, "Hf": 0.096, "F": 0.14}, "rms_displacement_along_one_axis_at_0_K_Å": {"K": 0.06, "Hf": 0.033, "F": 0.068}, "rms_displacement_by_axis_at_298_K_Å": {"K": {"a": 0.138, "b": 0.124, "c": 0.13}, "Hf": {"a": 0.1, "b": 0.097, "c": 0.093}, "F": {"a": 0.147, "b": 0.136, "c": 0.137}}}, "structure": {"cell": {"a": 12.491, "b": 6.077, "c": 8.946, "beta": 97.6}, "sites": [["K", "2a", 0, 0, 0], ["K", "4i", 0.1553, 0, 0.4281], ["K", "4i", 0.2786, 0, 0.8421], ["Hf", "4i", 0.4268, 0, 0.2644], ["F", "2d", 0, 0.5, 0.5], ["F", "8j", 0.0505, 0.2834, 0.2532], ["F", "8j", 0.1322, 0.2968, 0.9106], ["F", "8j", 0.1713, 0.285, 0.6409]], "relaxed_in": "r²SCAN", "starting_structure": "a guess, made by putting other elements into another crystal's structure, and relaxing or resizing it with learned potentials"}, "ground_state": {"method": "r²SCAN", "program": "dft", "energy_above_hull_meV_per_atom": 1, "magnetic_order": "none"}, "notes_on_the_results": {"notes": ["The zone's boundary is listed only where a wave doubles the cell. The softest mode there has 37% of its kinetic energy on Hf, 32% on F and 31% on K, and moves the atoms mostly along a. K moves furthest."]}, "run_times": {"this_property": ["r²SCAN single point (20 atoms, 48 k-points): 27 s on 4 vCPUs (Intel Xeon).", "r²SCAN single point, 155 runs: from 5 s (20 atoms, 48 k-points) to 52 s (40 atoms, 24 k-points) on 16 vCPUs, summing to 53 min.", "r²SCAN DFPT permittivity and Born charges with their ground state (20 atoms, 30 k-points, further k-points of its own for the field's response): 15 s on 16 vCPUs (Intel Xeon).", "phonopy, phonon spectrum and thermal properties from given force constants (20 atoms): 24 s on 4 vCPUs (Intel Xeon).", "phonopy, phonon density of states from given force constants (20 atoms): 9 s on 4 vCPUs (Intel Xeon).", "phonopy, phonon dispersion from given force constants (20 atoms): 2 s on 4 vCPUs (AMD EPYC).", "Together these used 14 vCPU-hours."]}}